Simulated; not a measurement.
{"property": "energy of slip along a plane", "host": "V", "host_structure": "bcc", "slip": "slip by 1/2[1 1 -1] on (1 1 2)", "series": ["The slip by 1/2[1 1 -1] on (1 1 2) in bcc crystals", "Slip in bcc V"], "definition": "It's the generalised stacking-fault energy: the excess over the perfect crystal, for each unit of area, as the crystal above a plane slips on that below. Its highest value is the unstable fault energy, and isn't a dislocation's Peierls barrier. On the straight path the atoms and the cell relax only along the normal. No atom relaxes along the vector, and the plane keeps its smallest cell, so a lower route may exist.", "method": "r²SCAN, with plane waves and PAW, in a leaning periodic cell of 18 atoms with no vacuum, and one slip plane in its 22 Å. The learned potential PET-MAD mapped 99 shifts, up to 0.9 Å to either side of the straight path. It found no route over 4% lower, and r²SCAN's top fell by under 2% when it was shaken and freed sideways. The plane waves faded out smoothly about a cutoff of 390 eV, with Gaussian smearing of 0.2 eV, and energies are taken to zero width. It was relaxed on 18×11×2 k-points, and its energy is on 33×20×4. The DFT code's search for lower electronic states ran on each final structure, on the coarser mesh, and included magnetic ones. PBEsol, RPBE and LDA repeated the highest points as single points on r²SCAN's structures, at 360, 360 and 360 eV. The structures were scaled by 0.992 for PBEsol, 1.013 for RPBE and 0.981 for LDA, which brings the pure host to that functional's own volume. There is no spin–orbit coupling, and no vibration or temperature. Neighbours are listed out to 3.15 Å, or to 1.22 times the nearest one's distance if that is more.", "known_errors": "The energy of slip hasn't been checked against measurements. Cells half as long again moved six curves' tops by 0.3% on average. A search on a wider grid, with about four times the points, found no lower unbroken path for any of 20 curves drawn at random.", "geometry_r2SCAN": {"vector_in_the_printed_cells_ang": [-2.583, 0.0, 0.0], "its_length_ang": 2.583, "gap_between_the_atomic_planes_ang": 1.218}, "straight_path": {"highest_energy_mJ_per_m2": {"r2SCAN": 827, "PBEsol": 856, "RPBE": 770, "LDA": 868}, "agreement": "The methods agree on the sign. They span 98, or 12% of their mean size.", "its_share_of_the_vector": 0.5, "steepest_slope_r2SCAN_GPa": 10.91, "curve_r2SCAN": {"share_of_the_vector": [0.1, 0.2, 0.3, 0.4, 0.5, 0.6, 0.7, 0.8, 0.9], "energy_mJ_per_m2": [106, 358, 593, 758, 827, 740, 555, 318, 96.6], "restoring_stress_GPa": [7.98, 10.91, 7.67, 5.22, -0.59, -5.31, -8.61, -10.09, -7.2], "expansion_along_the_normal_ang": [0.04, 0.09, 0.12, 0.13, 0.1, 0.06, 0.02, -0.01, -0.02], "shortest_distance_across_the_plane_ang": ["V–V 2.52", "V–V 2.49", "V–V 2.48", "V–V 2.50", "V–V 2.55", "V–V 2.53", "V–V 2.51", "V–V 2.50", "V–V 2.52"]}, "at_the_highest_point_r2SCAN": {"on_the_coarser_mesh_mJ_per_m2": 823, "nearest_inequivalent_atoms": [{"element": "V", "height_ang": -4.32, "neighbours_ang": "3 V at 2.577, 4 V at 2.583, 1 V at 2.599, 3 V at 2.977, 2 V at 2.983, 1 V at 2.996", "bader_charge_e": 0.01}, {"element": "V", "height_ang": -3.1, "neighbours_ang": "2 V at 2.571, 4 V at 2.583, 2 V at 2.591, 2 V at 2.971, 2 V at 2.983, 2 V at 2.990", "bader_charge_e": 0.03}, {"element": "V", "height_ang": -1.87, "neighbours_ang": "2 V at 2.570, 3 V at 2.584, 2 V at 2.591, 1 V at 2.599, 2 V at 2.972, 2 V at 2.990, 1 V at 2.996", "bader_charge_e": 0.01}, {"element": "V", "height_ang": -0.68, "neighbours_ang": "2 V at 2.547, 3 V at 2.571, 3 V at 2.584, 3 V at 2.972", "bader_charge_e": -0.06}], "cell_ang": [[2.583, 0.0, 0.0], [0.0, 4.219, 0.0], [-1.292, 0.0, 22.025]], "atoms_ang": ["V 0.861 2.109 0.555", "V 1.722 0.000 1.776", "V 0.000 2.109 2.992", "V 0.861 0.000 4.209", "V 1.722 2.109 5.436", "V 0.000 0.000 6.638", "V 0.861 2.109 7.856", "V 1.722 0.000 9.090", "V 0.000 2.109 10.280", "V -0.431 0.000 11.641", "V 0.431 2.109 12.830", "V 1.292 0.000 14.065", "V -0.431 2.109 15.282", "V 0.431 0.000 16.485", "V 1.292 2.109 17.712", "V -0.431 0.000 18.929", "V 0.431 2.109 20.145", "V 1.292 0.000 21.366"]}}, "perfect_crystal_r2SCAN": {"space_group": "Im-3m (229)", "unstrained_cell_to_which_the_indices_refer": {"a_ang": 2.983, "b_ang": 2.983, "c_ang": 2.983, "alpha": 90.0, "beta": 90.0, "gamma": 90.0}, "bulk_modulus_at_fixed_shape_and_sites_GPa": 193, "atoms": [{"element": "V", "neighbours_ang": "8 V at 2.583, 6 V at 2.983", "bader_charge_e": 0.0}]}, "notes_on_the_results": {"doubts": ["For 10 of the structures r²SCAN's search found a state with moments on most atoms of an element, of up to 1.1 μB, and up to 10.7 meV an atom lower. The host isn't a magnet, so that was taken as the functional's error, and the state without spin is given."]}, "run_times": ["r²SCAN relaxation of the perfect crystal, in the DFT code (1 atoms): 14 s on 8 vCPUs (AMD EPYC).", "a search of paths of slip on the learned potential PET-MAD (11 atoms): 27 s on 16 vCPUs (AMD EPYC).", "r²SCAN single points of the perfect crystal, in the DFT code (18 atoms): 1,395 s on 8 vCPUs (AMD EPYC).", "r²SCAN relaxations and single points along a slip, in the DFT code, in which at least one calculation stopped for want of memory, 2 runs (18 atoms): 5,336 to 21,543 s each on 16 vCPUs (AMD EPYC 9755, Intel Xeon).", "PBEsol search for the perfect crystal's volume, in the DFT code (1 atoms): 6 s on 8 vCPUs (AMD EPYC).", "PBEsol single points on r²SCAN's structures, in the DFT code (18 atoms): 1,554 s on 16 vCPUs (Intel Xeon).", "RPBE search for the perfect crystal's volume, in the DFT code (1 atoms): 12 s on 8 vCPUs (Intel Xeon).", "RPBE single points on r²SCAN's structures, in the DFT code (18 atoms): 1,600 s on 16 vCPUs (Intel Xeon 6975P-C).", "LDA search for the perfect crystal's volume, in the DFT code (1 atoms): 6 s on 8 vCPUs (AMD EPYC).", "LDA single points on r²SCAN's structures, in the DFT code (18 atoms): 1,023 s on 16 vCPUs (Intel Xeon)."]}